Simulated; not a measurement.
{"material": "Fm-3m Al(110) on P-3m1 AgBiS₂(0001)", "family": "metals on semiconductors and insulators", "design": {"substrate": "AgBiS2", "film": "Al", "fit": 1}, "method": "Our DFT code. r²SCAN+rVV10 with PAW at 480 eV and a dipole correction, on two stoichiometric slabs that meet at one interface, in vacuum. A metal's slab is about 12 Å thick, and another's about 18 to 22 Å, or less in the densest crystals. The learned potential PET-MAD, with D3, thins the strained film, relaxes each slab's far face, and searches the placings of a few stored endings. It moves a magnetic metal, and some other magnets, only as a whole, and those thin as a usual metal does. For up to three pairs of endings, DFT then relaxes up to 6 Å on each side of the interface, with the rest of the film rigid, and the same atoms of each slab alone. The values are those of the pair with the highest work of separation less the cost of its two cuts, which is the potential's less what the bare slabs gain in DFT. Band edges are the unstrained bulk crystals' in HSE06, plus spin–orbit shifts from r²SCAN in VASP where an element is as heavy as Cu (in a magnet, only with Se, Br, Te or I). They are lined up by the atoms' potentials in each slab's middle, and followed to the interface along any field there. Where a metal's carriers enter r²SCAN's own bands, they are read just behind the relaxed atoms. The crystals were relaxed once beforehand in VASP's r²SCAN+rVV10, and PET-MAD ranked their faces.", "check_against_measurements": {"summary": "The barriers were compared with published measurements on 249 pairs, whatever face was measured and with a pair's two barriers related by its measured gap, and were 0.45 eV off for electrons and 0.53 for holes (root mean square), with the largest misses on wide gaps. Their differences between two substrates under one metal beat predicting none, though for electrons only narrowly without the gaps of over 5 eV, but those between two metals on one substrate didn't: they were 0.44 eV off against 0.38, though 70% of those measured at 0.2 eV or more had the right sign. The works were compared with those of 62 pairs, mostly from liquid drops on ceramics or glass and then raised by 28% (the median by which the solid metals' calculated surface energies exceed their liquids' measured surface tensions), and were 0.76 J/m² too high on average, most of all on nitrides, SiC and diamond, and their differences were worse than predicting none (1.04 against 0.54 J/m²). The dipole is unchecked. Where two metals' barriers were calculated to differ by 0.65 eV or more, the measured difference was typically a third of that, so a ranking of metals is the calculation's, and may not hold in real contacts. The 25 electron barriers that were calculated at 0.6 eV or less, with 1.5 eV or more for holes, were 0.5 eV too low on average. About a fifth of the library was added after this comparison: most of its magnets, ordered alloys and semimetals, every crystal of over 24 atoms, and those with Pr, Nd or a noble gas. Eleven electron barriers with those metals, seven of them Cr's, were then 0.77 eV off, or 0.43 without Cr on BN, which was 2.2 eV too low. Three more were stopped unfinished.", "properties": {"electron barrier": {"bar": "missed, with an error in a change of substrate of 0.63 eV, against a bar of 0.40 and 1.31 for predicting no change", "least_change_taken_as_resolved": "0.65 eV"}, "hole barrier": {"bar": "missed, with an error in a change of substrate of 0.80 eV, against a bar of 0.40 and 1.71 for predicting no change", "least_change_taken_as_resolved": "0.8 eV"}}, "failed": {"a barrier's change between two metals on one substrate": "an error of 0.44 eV, against a bar of 0.40 and 0.38 for predicting no change", "work of separation": "an error in a change of 1.04 J/m², against a bar of 0.45 and 0.54 for predicting no change"}}, "known_limit": "Against measurements of liquid metals on crystals with a gap, this method's works of separation did worse than predicting no change. They are those of ideal, clean faces, and can be many times the measured ones, above all on diamond, SiC and nitrides.", "no_result": "The band edges of bulk AgBiS₂ couldn't be calculated, so no DFT was run on the interface. The electrons did not reach self-consistency.", "run_times": ["structure search with the learned potential PET-MAD and D3 (141 atoms): 259 s on 16 vCPUs (AMD EPYC).", "r²SCAN+rVV10 potentials and edges of a bulk crystal in our DFT code (12 atoms): 5 s on 16 vCPUs (AMD EPYC).", "HSE06 band edges of a bulk crystal in our DFT code (12 atoms): 21 s on 16 vCPUs (Intel Xeon).", "a step, with no result: 388 s on 16 vCPUs (AMD EPYC)."]}